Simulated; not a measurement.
{"material": "Cmce BaB₂Se₆(001) on P2₁/c Pb₂O₃(100)", "family": "junctions of semiconductors and insulators", "design": {"substrate": "Pb2O3", "film": "BaB2Se6", "fit": 1}, "method": "One abrupt interface between two stoichiometric slabs in vacuum, at 0 K, with the film strained to the substrate. Indices are on the axes of each space group's standard setting. Each crystal was relaxed beforehand in r²SCAN+rVV10 in VASP. The learned potential PET-MAD ranked its faces and endings, and with D3 chose the arrangement, and but for magnetic metals and some other magnets set the film's thinning and inner displacements and each slab's far face, which DFT holds as they are. r²SCAN+rVV10 in our DFT code (PAW, 480 eV, dipole correction) relaxed up to 6 Å on each side of the interface, and the same atoms of each slab alone, for up to three pairs of endings. The values are those of the pair with the highest work of separation less the cost of its two cuts, which is the potential's less what the bare slabs gain in DFT. Band edges are those of the unstrained bulk crystals in HSE06, plus any spin–orbit shift from r²SCAN in VASP, lined up by the atoms' potentials in each slab's middle, and followed to the interface along any field there.", "check_against_measurements": {"summary": "The valence offsets were compared with published measurements on 103 pairs, whatever face was measured, and the conduction offsets on 40, many of them derived from measured gaps. They were 0.91 and 0.93 eV off (root mean square). Half of the valence offsets were within 0.38 eV, but 19 missed by over 1 eV, and the worst by 3.9 eV. Sorted afterwards, those with a face that is said to be made neutral by a partly filled plane, or with a warning of a field, did no better than predicting no change, and those with a gap of over 6 eV were about 1.2 eV off. The work and the dipole are unchecked. About a fifth of the library was added after this comparison: most of its magnets, ordered alloys and semimetals, every crystal of over 24 atoms, and those with Pr, Nd or a noble gas.", "properties": {"valence offset": {"bar": "missed, with a mean error in a change of 0.92 eV, against a bar of 0.35 and 1.76 for predicting no change", "least_change_taken_as_resolved": "0.95 eV"}, "conduction offset": {"bar": "missed, with a mean error in a change of 0.70 eV, against a bar of 0.35 and 1.42 for predicting no change", "least_change_taken_as_resolved": "0.95 eV"}}}, "warnings": ["Nothing tests how far the two crystals would react in time, or whether this interface could be grown. Other faces, endings or oxygen contents can give very different values."], "substrate": {"formula": "Pb2O3", "space_group": "P2_1/c", "lattice_lengths_A": [7.562, 5.659, 7.824], "face": "(100)", "cells_in_the_ending": 1, "outer_planes_before_relaxing": "Pb₂O₂, O₂ at 1.4 Å, Pb₂O₂ at 2.2 Å", "on_the_relaxed_bare_face": "each element's outermost atom lies at a depth of 0.0 Å for Pb and 0.1 Å for O", "hse06_gap_eV": 1.99, "r2scan_rvv10_gap_without_spin_orbit_coupling_eV": 1.41, "spin_orbit_coupling_included": true, "bare_ionisation_energy_eV": 6.08, "bare_electron_affinity_eV": 4.09}, "film": {"formula": "BaB2Se6", "space_group": "Cmce", "lattice_lengths_A": [11.283, 7.697, 10.299], "face": "(001)", "cells_in_the_ending": 1, "outer_planes_before_relaxing": "Se, Se₂ at 0.5 Å, BaB₂ at 1.4 Å, Se₂ at 2.4 Å", "on_the_relaxed_bare_face": "each element's outermost atom lies at a depth of 0.0 Å for Se, 1.4 Å for B and 1.7 Å for Ba", "note": "The lattice lengths are the unstrained crystal's, and the bare levels the strained film's.", "hse06_gap_eV": 2.59, "r2scan_rvv10_gap_without_spin_orbit_coupling_eV": 1.95, "spin_orbit_coupling_included": true, "bare_ionisation_energy_eV": 6.03, "bare_electron_affinity_eV": 3.44}, "fit": "2 cells of BaB₂Se₆(001) on 2 of Pb₂O₃(100), with [010] along [001], in 88.5 Å² and 232 atoms; the film is strained by +1.6% and +0.3% in the plane and −0.1% along its normal", "values": {"valence_offset_eV": 0.04, "conduction_offset_eV": 0.64, "work_of_separation_J_per_m2": 0.29, "shortest_distance_across_A": 3.22, "interface_dipole_eV": -0.0, "alignment": "between types I and II, as the two valence edges are nearly level"}, "standard_errors": {}, "definitions": {"valence_offset_eV": "The film's valence edge less the substrate's.", "conduction_offset_eV": "The film's conduction edge less the substrate's.", "work_of_separation_J_per_m2": "The energy to part the interface into two relaxed slabs, with the film still strained.", "shortest_distance_across_A": "The shortest distance between an atom of the substrate and one of the film.", "interface_dipole_eV": "How far joining raises the film's levels against the substrate's, from where a common vacuum level puts them."}, "search": ["the learned potential PET-MAD, with D3's dispersion, relaxed 32 placings, and has a work of separation of 0.34 J/m² for this one", "Pb₂O₃ ends, before relaxing and in one cell of its face, in Pb₂O₂, O₂ at 1.4 Å, Pb₂O₂ at 2.2 Å", "BaB₂Se₆ ends, before relaxing and in one cell of its face, in Se, Se₂ at 0.5 Å, BaB₂ at 1.4 Å, Se₂ at 2.4 Å"], "other_endings": [], "bonding": "shortest distance across 3.22 Å (Se–O, the film's atom first); contacts within 1.17 times their covalent radii and 0.7 Å of both atoms' shortest: none", "structure": {"cell_A": [[0.0, 7.824, 0.0], [-11.317, 0.0, 0.0], [0.0, 0.0, 60.48]], "symbols": "Pb Pb O O O O Pb Pb O O O O Pb Pb O O O O Pb Pb Pb Pb O O O O Pb Pb O O O O Pb Pb O O O O Pb Pb Pb Pb O O O O Pb Pb O O O O Pb Pb O O O O Pb Pb Pb Pb O O O O Pb Pb O O O O Pb Pb O O O O Pb Pb Pb Pb O O O O Pb Pb O O O O Pb Pb O O O O Pb Pb Pb Pb O O O O Pb Pb O O O O Pb Pb O O O O Pb Pb Pb Pb O O O O Pb Pb O O O O Pb Pb O O O O Pb Pb Pb Pb O O O O Pb Pb O O O O Pb Pb O O O O Pb Pb Se Se Se Ba B B Se Se Se Se Se Se Ba B B Se Se Se Se Se Se Ba B B Se Se Se Se Se Se Ba B B Se Se Se Se Se Se Ba B B Se Se Se Se Se Se Ba B B Se Se Se Se Se Se Ba B B Se Se Se Se Se Se Ba B B Se Se Se", "substrate_atoms": 160, "positions_from_the_learned_potential_A": [[-1.39, 6.91, 6.79], [-1.44, 3.0, 6.79], [-3.37, 7.8, 6.9], [-5.12, 3.89, 6.91], [-0.59, 1.15, 8.01], [-2.24, 5.06, 8.01], [-4.25, 4.34, 8.69], [-4.23, 0.43, 8.69], [-3.11, 2.39, 8.85], [-5.38, 6.3, 8.86], [-2.46, 7.55, 9.93], [-0.37, 3.63, 9.93], [-1.44, 5.57, 10.03], [-1.39, 1.66, 10.03], [-5.09, 0.9, 10.64], [-3.39, 4.81, 10.64], [-2.11, 2.05, 11.97], [-0.72, 5.96, 11.97], [-4.3, 2.69, 12.1], [-4.19, 6.61, 12.1], [-1.36, 4.28, 13.65], [-1.47, 0.37, 13.65], [-3.55, 4.93, 13.77], [-4.94, 1.01, 13.77], [-0.52, 6.1, 15.02], [-2.31, 2.19, 15.02], [-4.22, 1.35, 15.73], [-4.27, 5.27, 15.73], [-3.21, 7.21, 15.89], [-5.28, 3.3, 15.89], [-2.45, 4.62, 16.82], [-0.38, 0.71, 16.82], [-1.44, 2.66, 16.97], [-1.39, 6.57, 16.97], [-5.14, 5.74, 17.68], [-3.35, 1.83, 17.68], [-2.11, 6.91, 18.93], [-0.72, 3.0, 18.93], [-4.3, 7.56, 19.06], [-4.19, 3.65, 19.06], [-1.36, 1.32, 20.6], [-1.47, 5.23, 20.6], [-3.55, 1.97, 20.73], [-4.94, 5.88, 20.73], [-0.52, 3.14, 21.98], [-2.31, 7.05, 21.98], [-4.22, 6.22, 22.69], [-4.27, 2.31, 22.69], [-3.21, 4.26, 22.85], [-5.28, 0.34, 22.85], [-2.45, 1.66, 23.78], [-0.38, 5.58, 23.78], [-1.44, 7.52, 23.93], [-1.39, 3.61, 23.93], [-5.14, 2.78, 24.64], [-3.35, 6.69, 24.64], [-2.11, 3.95, 25.89], [-0.72, 0.04, 25.89], [-4.3, 4.6, 26.02], [-4.19, 0.69, 26.02], [-1.36, 6.18, 27.56], [-1.47, 2.27, 27.56], [-3.55, 6.83, 27.69], [-4.94, 2.92, 27.69], [-0.59, 0.14, 29.05], [-2.27, 4.09, 29.05], [-4.21, 3.32, 29.62], [-4.23, 7.2, 29.65], [-3.22, 1.33, 29.91], [-5.28, 5.25, 29.8], [-2.52, 6.52, 30.9], [-0.33, 2.55, 30.79], [-1.42, 4.52, 31.01], [-1.43, 0.65, 31.05], [-5.11, 7.68, 31.65], [-3.45, 3.83, 31.67], [-2.25, 1.21, 32.91], [-0.49, 4.8, 32.81], [-4.52, 1.96, 32.75], [-4.29, 5.82, 32.88], [-7.05, 6.91, 6.79], [-7.1, 3.0, 6.79], [-9.03, 7.8, 6.9], [-10.78, 3.89, 6.91], [-6.25, 1.15, 8.01], [-7.9, 5.06, 8.01], [-9.91, 4.34, 8.69], [-9.89, 0.43, 8.69], [-8.76, 2.39, 8.85], [-11.04, 6.3, 8.86], [-8.12, 7.55, 9.93], [-6.02, 3.63, 9.93], [-7.1, 5.57, 10.03], [-7.05, 1.66, 10.03], [-10.75, 0.9, 10.64], [-9.05, 4.81, 10.64], [-7.77, 2.05, 11.97], [-6.38, 5.96, 11.97], [-9.96, 2.69, 12.1], [-9.85, 6.61, 12.1], [-7.02, 4.28, 13.65], [-7.13, 0.37, 13.65], [-9.21, 4.93, 13.77], [-10.6, 1.01, 13.77], [-6.18, 6.1, 15.02], [-7.97, 2.19, 15.02], [-9.88, 1.35, 15.73], [-9.93, 5.27, 15.73], [-8.87, 7.21, 15.89], [-10.94, 3.3, 15.89], [-8.11, 4.62, 16.82], [-6.04, 0.71, 16.82], [-7.1, 2.66, 16.97], [-7.05, 6.57, 16.97], [-10.8, 5.74, 17.68], [-9.0, 1.83, 17.68], [-7.77, 6.91, 18.93], [-6.38, 3.0, 18.93], [-9.96, 7.56, 19.06], [-9.85, 3.65, 19.06], [-7.02, 1.32, 20.6], [-7.13, 5.23, 20.6], [-9.21, 1.97, 20.73], [-10.6, 5.88, 20.73], [-6.18, 3.14, 21.98], [-7.97, 7.05, 21.98], [-9.88, 6.22, 22.69], [-9.93, 2.31, 22.69], [-8.87, 4.26, 22.85], [-10.94, 0.34, 22.85], [-8.11, 1.66, 23.78], [-6.04, 5.58, 23.78], [-7.1, 7.52, 23.93], [-7.05, 3.61, 23.93], [-10.8, 2.78, 24.64], [-9.0, 6.69, 24.64], [-7.77, 3.95, 25.89], [-6.38, 0.04, 25.89], [-9.96, 4.6, 26.02], [-9.85, 0.69, 26.02], [-7.02, 6.18, 27.56], [-7.13, 2.27, 27.56], [-9.21, 6.83, 27.69], [-10.6, 2.92, 27.69], [-6.18, 0.16, 28.99], [-7.93, 4.03, 29.03], [-9.9, 3.28, 29.64], [-9.97, 7.19, 29.63], [-8.91, 1.3, 29.79], [-10.94, 5.21, 29.82], [-8.21, 6.45, 30.76], [-5.93, 2.56, 30.8], [-7.07, 4.52, 30.96], [-7.1, 0.56, 30.89], [-10.77, 7.68, 31.69], [-9.05, 3.75, 31.65], [-7.84, 1.04, 32.72], [-6.27, 4.88, 32.81], [-9.82, 1.88, 32.83], [-9.84, 5.78, 32.84], [-7.28, 6.43, 53.69], [-5.12, 4.03, 53.33], [-9.43, 4.04, 53.33], [-1.62, 5.55, 51.98], [-8.56, 5.58, 52.33], [-5.99, 5.57, 52.33], [-9.79, 6.92, 51.41], [-4.76, 6.92, 51.41], [-7.27, 4.93, 50.81], [-7.26, 0.79, 48.59], [-3.97, 6.93, 48.13], [-10.58, 6.93, 48.12], [-7.28, 5.48, 47.15], [-0.32, 5.49, 47.15], [-2.9, 5.48, 47.16], [-10.57, 4.04, 46.19], [-3.98, 4.05, 46.19], [-7.28, 2.35, 45.72], [-7.28, 6.26, 43.45], [-4.91, 4.04, 42.98], [-9.64, 4.05, 42.97], [-1.61, 5.48, 42.01], [-8.56, 5.49, 42.0], [-5.98, 5.48, 42.02], [-9.63, 6.94, 41.04], [-4.92, 6.93, 41.05], [-7.26, 4.71, 40.58], [-7.26, 0.99, 38.36], [-3.99, 7.07, 37.77], [-10.59, 7.07, 37.77], [-7.22, 5.57, 37.07], [-0.33, 5.62, 36.84], [-2.89, 5.64, 36.86], [-10.53, 4.19, 35.88], [-4.0, 4.19, 35.89], [-7.27, 2.54, 35.47], [-1.62, 2.52, 53.69], [-10.77, 0.12, 53.33], [-3.77, 0.12, 53.33], [-7.28, 1.64, 51.98], [-2.9, 1.66, 52.33], [-0.33, 1.66, 52.33], [-4.13, 3.01, 51.41], [-10.42, 3.01, 51.41], [-1.62, 1.02, 50.81], [-1.61, 4.7, 48.59], [-9.63, 3.02, 48.13], [-4.92, 3.02, 48.12], [-1.62, 1.57, 47.15], [-5.98, 1.57, 47.15], [-8.56, 1.57, 47.16], [-4.91, 0.13, 46.19], [-9.64, 0.14, 46.19], [-1.62, 6.26, 45.72], [-1.62, 2.34, 43.45], [-10.57, 0.13, 42.98], [-3.98, 0.14, 42.97], [-7.27, 1.57, 42.01], [-2.9, 1.57, 42.0], [-0.32, 1.57, 42.02], [-3.97, 3.02, 41.04], [-10.58, 3.01, 41.05], [-1.6, 0.79, 40.58], [-1.61, 4.86, 38.27], [-9.64, 3.15, 37.82], [-4.89, 3.13, 37.82], [-1.56, 1.78, 35.2], [-6.01, 1.74, 36.87], [-8.53, 1.74, 36.89], [-5.02, 0.24, 35.87], [-9.5, 0.23, 35.9], [-1.62, 6.27, 35.38]], "relaxed_positions_A": [[-1.39, 6.91, 6.79], [-1.44, 3.0, 6.79], [-3.37, 7.8, 6.9], [-5.12, 3.89, 6.91], [-0.59, 1.15, 8.01], [-2.24, 5.06, 8.01], [-4.25, 4.34, 8.69], [-4.23, 0.43, 8.69], [-3.11, 2.39, 8.85], [-5.38, 6.3, 8.86], [-2.46, 7.55, 9.93], [-0.37, 3.63, 9.93], [-1.44, 5.57, 10.03], [-1.39, 1.66, 10.03], [-5.09, 0.9, 10.64], [-3.39, 4.81, 10.64], [-2.11, 2.05, 11.97], [-0.72, 5.96, 11.97], [-4.3, 2.69, 12.1], [-4.19, 6.61, 12.1], [-1.36, 4.28, 13.65], [-1.47, 0.37, 13.65], [-3.55, 4.93, 13.77], [-4.94, 1.01, 13.77], [-0.52, 6.1, 15.02], [-2.31, 2.19, 15.02], [-4.22, 1.35, 15.73], [-4.27, 5.27, 15.73], [-3.21, 7.21, 15.89], [-5.28, 3.3, 15.89], [-2.45, 4.62, 16.82], [-0.38, 0.71, 16.82], [-1.44, 2.66, 16.97], [-1.39, 6.57, 16.97], [-5.14, 5.74, 17.68], [-3.35, 1.83, 17.68], [-2.11, 6.91, 18.93], [-0.72, 3.0, 18.93], [-4.3, 7.56, 19.06], [-4.19, 3.65, 19.06], [-1.36, 1.32, 20.6], [-1.47, 5.23, 20.6], [-3.55, 1.97, 20.73], [-4.94, 5.88, 20.73], [-0.52, 3.14, 21.98], [-2.31, 7.05, 21.98], [-4.22, 6.22, 22.69], [-4.27, 2.31, 22.69], [-3.21, 4.26, 22.85], [-5.28, 0.34, 22.85], [-2.45, 1.66, 23.78], [-0.38, 5.58, 23.78], [-1.44, 7.52, 23.93], [-1.39, 3.61, 23.93], [-5.14, 2.78, 24.64], [-3.35, 6.69, 24.64], [-2.11, 3.95, 25.89], [-0.72, 0.04, 25.89], [-4.3, 4.6, 26.02], [-4.19, 0.69, 26.02], [-1.36, 6.18, 27.56], [-1.47, 2.27, 27.56], [-3.55, 6.83, 27.69], [-4.94, 2.92, 27.69], [-0.6, 0.15, 29.0], [-2.26, 4.07, 29.01], [-4.21, 3.31, 29.63], [-4.27, 7.22, 29.63], [-3.22, 1.33, 29.78], [-5.27, 5.24, 29.77], [-2.54, 6.5, 30.81], [-0.29, 2.56, 30.77], [-1.39, 4.53, 30.97], [-1.44, 0.62, 30.98], [-5.09, 7.72, 31.63], [-3.41, 3.81, 31.63], [-2.27, 1.11, 32.79], [-0.45, 4.92, 32.72], [-4.3, 1.94, 32.82], [-4.23, 5.85, 32.82], [-7.05, 6.91, 6.79], [-7.1, 3.0, 6.79], [-9.03, 7.8, 6.9], [-10.78, 3.89, 6.91], [-6.25, 1.15, 8.01], [-7.9, 5.06, 8.01], [-9.91, 4.34, 8.69], [-9.89, 0.43, 8.69], [-8.76, 2.39, 8.85], [-11.04, 6.3, 8.86], [-8.12, 7.55, 9.93], [-6.02, 3.63, 9.93], [-7.1, 5.57, 10.03], [-7.05, 1.66, 10.03], [-10.75, 0.9, 10.64], [-9.05, 4.81, 10.64], [-7.77, 2.05, 11.97], [-6.38, 5.96, 11.97], [-9.96, 2.69, 12.1], [-9.85, 6.61, 12.1], [-7.02, 4.28, 13.65], [-7.13, 0.37, 13.65], [-9.21, 4.93, 13.77], [-10.6, 1.01, 13.77], [-6.18, 6.1, 15.02], [-7.97, 2.19, 15.02], [-9.88, 1.35, 15.73], [-9.93, 5.27, 15.73], [-8.87, 7.21, 15.89], [-10.94, 3.3, 15.89], [-8.11, 4.62, 16.82], [-6.04, 0.71, 16.82], [-7.1, 2.66, 16.97], [-7.05, 6.57, 16.97], [-10.8, 5.74, 17.68], [-9.0, 1.83, 17.68], [-7.77, 6.91, 18.93], [-6.38, 3.0, 18.93], [-9.96, 7.56, 19.06], [-9.85, 3.65, 19.06], [-7.02, 1.32, 20.6], [-7.13, 5.23, 20.6], [-9.21, 1.97, 20.73], [-10.6, 5.88, 20.73], [-6.18, 3.14, 21.98], [-7.97, 7.05, 21.98], [-9.88, 6.22, 22.69], [-9.93, 2.31, 22.69], [-8.87, 4.26, 22.85], [-10.94, 0.34, 22.85], [-8.11, 1.66, 23.78], [-6.04, 5.58, 23.78], [-7.1, 7.52, 23.93], [-7.05, 3.61, 23.93], [-10.8, 2.78, 24.64], [-9.0, 6.69, 24.64], [-7.77, 3.95, 25.89], [-6.38, 0.04, 25.89], [-9.96, 4.6, 26.02], [-9.85, 0.69, 26.02], [-7.02, 6.18, 27.56], [-7.13, 2.27, 27.56], [-9.21, 6.83, 27.69], [-10.6, 2.92, 27.69], [-6.23, 0.15, 29.0], [-7.9, 4.06, 28.99], [-9.86, 3.31, 29.62], [-9.96, 7.22, 29.62], [-8.88, 1.32, 29.72], [-10.94, 5.23, 29.73], [-8.22, 6.47, 30.76], [-5.95, 2.58, 30.79], [-7.06, 4.53, 30.96], [-7.1, 0.61, 30.95], [-10.76, 7.7, 31.63], [-9.05, 3.78, 31.62], [-8.02, 0.99, 32.71], [-6.25, 5.01, 32.77], [-10.0, 1.93, 32.8], [-9.78, 5.85, 32.79], [-7.26, 6.52, 53.5], [-5.1, 4.11, 53.15], [-9.42, 4.12, 53.15], [-1.6, 5.63, 51.8], [-8.54, 5.66, 52.14], [-5.97, 5.66, 52.14], [-9.77, 7.0, 51.23], [-4.74, 7.0, 51.23], [-7.26, 5.01, 50.63], [-7.25, 0.88, 48.4], [-3.95, 7.01, 47.94], [-10.56, 7.01, 47.94], [-7.27, 5.57, 46.97], [-0.3, 5.57, 46.97], [-2.89, 5.57, 46.98], [-10.55, 4.13, 46.0], [-3.96, 4.13, 46.01], [-7.26, 2.43, 45.54], [-7.27, 6.34, 43.27], [-4.89, 4.12, 42.8], [-9.62, 4.13, 42.79], [-1.6, 5.57, 41.83], [-8.55, 5.57, 41.82], [-5.96, 5.57, 41.83], [-9.61, 7.02, 40.86], [-4.9, 7.01, 40.86], [-7.24, 4.79, 40.39], [-7.25, 1.05, 38.24], [-4.11, 6.99, 37.66], [-10.37, 6.95, 37.61], [-7.21, 5.61, 36.96], [-0.31, 5.63, 36.7], [-2.86, 5.67, 36.75], [-10.78, 4.06, 35.67], [-3.8, 4.13, 35.73], [-7.24, 2.64, 35.41], [-1.6, 2.6, 53.5], [-10.76, 0.2, 53.15], [-3.76, 0.21, 53.15], [-7.26, 1.72, 51.8], [-2.88, 1.75, 52.14], [-0.31, 1.74, 52.14], [-4.11, 3.09, 51.23], [-10.4, 3.09, 51.23], [-1.6, 1.1, 50.63], [-1.59, 4.79, 48.4], [-9.61, 3.1, 47.94], [-4.9, 3.1, 47.94], [-1.61, 1.65, 46.97], [-5.96, 1.66, 46.97], [-8.55, 1.65, 46.98], [-4.89, 0.21, 46.0], [-9.62, 0.22, 46.01], [-1.6, 6.34, 45.54], [-1.61, 2.43, 43.27], [-10.55, 0.21, 42.8], [-3.96, 0.22, 42.79], [-7.26, 1.65, 41.83], [-2.89, 1.66, 41.82], [-0.3, 1.66, 41.83], [-3.95, 3.11, 40.86], [-10.56, 3.1, 40.86], [-1.59, 0.88, 40.39], [-1.58, 4.94, 38.21], [-9.81, 3.05, 37.61], [-4.71, 3.07, 37.67], [-1.62, 1.69, 36.91], [-5.97, 1.76, 36.76], [-8.52, 1.74, 36.73], [-5.07, 0.21, 35.74], [-9.35, 0.15, 35.71], [-1.6, 6.54, 35.39]], "largest_force_eV_per_A": 0.068}, "run_times": ["structure search with the learned potential PET-MAD and D3 (232 atoms): 413 s on 16 vCPUs (Intel Xeon).", "r²SCAN+rVV10 potentials and edges of a bulk crystal in our DFT code, 2 runs (18 to 20 atoms): 7 to 25 s each on 16 vCPUs (AMD EPYC, Intel Xeon).", "HSE06 band edges of a bulk crystal in our DFT code (20 atoms): 13 s on 60 vCPUs (AMD EPYC).", "HSE06 band edges of a bulk crystal in our DFT code (18 atoms): 23 s on 16 vCPUs (Intel Xeon).", "r²SCAN+rVV10 relaxation of a slab in our DFT code, 3 runs (72 to 232 atoms): 153 to 1,689 s each on 16 vCPUs (AMD EPYC, Intel Xeon).", "r²SCAN+rVV10 single point of a slab in our DFT code, 3 runs (72 to 232 atoms): 57 to 570 s each on 16 vCPUs (AMD EPYC, Intel Xeon)."]}